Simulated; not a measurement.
{"series": "Adsorption of the compounds MH4 on bare β-Ga₂O₃(010)", "what_changes": "the central atom M", "about": "These values are gathered from the members' own records, and the series may have further members that aren't given here. A pair of members is compared in the methods that have both. The methods disagree on it if two put it in opposite orders, each by more than any stated margin, and it's otherwise too close to tell if one is within that margin. Signs are counted likewise. A percentage is null where the mean size is within the margin. Agreement between methods doesn't show that they're right.", "quantities": [{"quantity": "adsorption energy, in eV", "methods_and_checks": ["Plane-wave PAW DFT, with one adsorbate in a periodic slab's cell. A learned potential proposed the poses, r²SCAN+rVV10 relaxed the best, and the other functionals took its lowest structure, which they relaxed again on metals and left as it was elsewhere, so another form may be lower in them. Each value is for the lowest structure found in which the adsorbate stays whole, counted from the clean slab and the free adsorbate, and is negative for binding. A member that reacted in every start, or in effect in its lowest structure, is missing. Reactions weren't searched for and no barrier was calculated, so a member with no remark on a lower product may be only metastable too. Members can also differ in their cell, as each one's coverage shows, and unlike surfaces in their slab's thickness and in how fully they're ended."], "members": [{"member": "CH4", "note": "0.7 per nm²; C partly bonded to the surface's Ga at 2.59 Å; counted from a metastable form of the clean slab", "r²SCAN+rVV10": -0.38, "rev-vdW-DF2": -0.25, "RPBE-D3": -0.21, "HSE06-D3": -0.34, "ωB97M-V": -0.36}, {"member": "SiH4", "note": "0.7 per nm²; Si bonded to the surface's O at 1.82 Å, with 2 Si–H bonds much stretched; counted from a metastable form of the clean slab; the search also met a lower product of a reaction, at -2.41 eV in r²SCAN+rVV10; its class is unchecked against measurements; its own record has a doubt", "r²SCAN+rVV10": -1.54, "rev-vdW-DF2": -1.18, "RPBE-D3": -0.95, "HSE06-D3": -1.6, "ωB97M-V": -1.42}, {"member": "GeH4", "note": "0.7 per nm²; H partly bonded to the surface's Ga at 2.00 Å; counted from a metastable form of the clean slab; the search also met a lower product of a reaction, at -1.77 eV in r²SCAN+rVV10; its class is unchecked against measurements", "r²SCAN+rVV10": -0.73, "rev-vdW-DF2": -0.57, "RPBE-D3": -0.48, "HSE06-D3": -0.72, "ωB97M-V": -0.65}], "agreement": {"margin": 0.05, "all methods": {"on_each_member's_sign": {"agree": 3, "disagree": 0}, "on_each_pair's_order": {"agree": 3, "disagree": 0}}, "rev-vdW-DF2 against r²SCAN+rVV10": {"on_each_member's_sign": {"agree": 3, "disagree": 0}, "on_each_pair's_order": {"agree": 3, "disagree": 0}, "mean_difference": 0.217, "mean_absolute_difference_as_percent_of_the_mean_size": 24.5, "mean_absolute_difference_in_changes_between_members_as_percent_of_their_mean_size": 19.8}, "RPBE-D3 against r²SCAN+rVV10": {"on_each_member's_sign": {"agree": 3, "disagree": 0}, "on_each_pair's_order": {"agree": 3, "disagree": 0}, "mean_difference": 0.337, "mean_absolute_difference_as_percent_of_the_mean_size": 38.1, "mean_absolute_difference_in_changes_between_members_as_percent_of_their_mean_size": 36.2}, "HSE06-D3 against r²SCAN+rVV10": {"on_each_member's_sign": {"agree": 3, "disagree": 0}, "on_each_pair's_order": {"agree": 3, "disagree": 0}, "mean_difference": -0.00333, "mean_absolute_difference_as_percent_of_the_mean_size": 4.2, "mean_absolute_difference_in_changes_between_members_as_percent_of_their_mean_size": 8.6}, "ωB97M-V against r²SCAN+rVV10": {"on_each_member's_sign": {"agree": 3, "disagree": 0}, "on_each_pair's_order": {"agree": 3, "disagree": 0}, "mean_difference": 0.0733, "mean_absolute_difference_as_percent_of_the_mean_size": 8.3, "mean_absolute_difference_in_changes_between_members_as_percent_of_their_mean_size": 8.6}}}]}